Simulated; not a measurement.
{"formula": "FrCuF3", "space_group": "I4/mcm", "property": "magnetic ground state among collinear orders", "method": {"name": "r²SCAN", "program": "dft", "known_error": "On insulators without a U in our tests, it told rightly whether a magnet has a net moment or is an antiferromagnet in 124 of 135, missed measured ordered moments by 0.4 μB on average, and gave an order to 9 of 22 that really have none."}, "notes": ["The moments are spins alone, and a site's is that within a sphere whose radius is about 0.4 of its atom's shortest bond.", "A label such as F2 counts that element's sites, in the structure's order.", "The values with spin–orbit coupling rest on a further run, with no atom moved and the spins started along c. All the others leave it out.", "Nearly all the compounds of Fr from which the hull is built are copies of like elements' compounds, so a missing competing phase is likelier than usual."], "caution": "Some of these results are doubtful; see the notes after them.", "structure": {"cell": {"a": 6.67, "c": 7.887}, "sites": [["Fr", "4a", 0, 0, 0.25], ["Cu", "4d", 0, 0.5, 0], ["F", "4b", 0, 0.5, 0.25], ["F", "8h", 0.1952, 0.6952, 0]], "relaxed_in": "r²SCAN", "starting_structure": "a guess, made by putting other elements into another crystal's structure, with its cell estimated from like compounds, by learned potentials and a fit to DFT's volumes"}, "values": {"magnetic_order": "antiferromagnetic", "kind_of_order_is_decided_in_this_method": true, "net_moment_μB_per_formula_unit": 0.0, "site_moments_μB": {"Cu": [0.7, -0.7], "F2": [0.06, -0.06]}, "with_spin_orbit": {"sizes_of_spin_moments_μB": {"Cu": 0.7}}, "without_it_on_the_same_k_points": {"sizes_of_spin_moments_μB": {"Cu": 0.7}}, "list_of_orders": [{"order": "the ground state's order (spins opposed in all of the Cu–Cu pairs at 3.97 Å and none at 4.69 Å)", "energy_meV_per_magnetic_atom": -79}, {"order": "spins opposed in all of the Cu–Cu pairs at 3.97 Å and half at 4.69 Å", "energy_meV_per_magnetic_atom": -77}, {"order": "spins opposed in all of the Cu–Cu pairs at 3.97 Å and all at 4.69 Å", "energy_meV_per_magnetic_atom": -75}, {"order": "spins opposed in half of the Cu–Cu pairs at 3.97 Å and half at 4.69 Å", "energy_meV_per_magnetic_atom": -41}, {"order": "parallel spins", "energy_meV_per_magnetic_atom": 0}]}, "ground_state": {"method": "r²SCAN", "program": "dft", "energy_above_hull_meV_per_atom": 9}, "notes_on_the_results": {"notes": ["By their coarse meshes of k-points, the list's energies can be several meV off.", "Spins are opposed in all of the Cu–Cu pairs at 3.94 Å and in none at 4.72 Å. The spins form alternating (001) layers, 3.9 Å apart. The pairs that F bridges at over 140° are Cu–F–Cu at 3.94 Å (180°), all opposed.", "This is the lowest state found from eight collinear starts. The list's distances and energies, per Cu, are from rougher runs with fewer k-points, on the structure relaxed from parallel spins. With the two compared states relaxed and with the full k-points, this state lies 81 meV per Cu below parallel spins. The list leaves out further states, from 0.0 up.", "Without a U, the gap in r²SCAN of a compound with moments on an open d shell can be several times too narrow."]}}